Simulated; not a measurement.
{"formula": "NbS2F2", "space_group": "P-1", "property": "effective masses", "method": {"name": "r²SCAN+rVV10 without spin–orbit coupling or phonons, as the bare bands' conductivity masses, averaged over each edge's carriers at 300 K", "program": "Our DFT code and BoltzTraP2 26.3.1", "known_error": "We have no test on bands as narrow as its holes', whose masses depend strongly on the functional, and whose real carriers often hop as small polarons, while in our tests the electrons' masses of 12 semiconductors were 8% off HSE06's."}, "notes": ["A carrier's mass is the harmonic mean over directions.", "The distance to the next band is the least at one k-point, among the states within 0.1 eV of the edge.", "Coordinates of k are in the reciprocal axes of the conventional cell.", "The remaining notes are on the crystal's structure and ground state.", "The gap in r²SCAN+rVV10 is typically 20 to 30% too narrow, by our tests."], "structure": {"cell": {"a": 5.3, "b": 5.846, "c": 6.778, "alpha": 97.71, "beta": 109.86, "gamma": 116.85}, "sites": [["Nb", "2i", 0.1379, 0.2746, 0.5001], ["S", "2i", 0.2032, 0.9199, 0.3135], ["S", "2i", 0.2333, 0.1412, 0.8391], ["F", "2i", 0.2111, 0.6483, 0.6784], ["F", "2i", 0.3615, 0.4991, 0.3215]], "relaxed_in": "r²SCAN+rVV10", "starting_structure": "a guess, made by putting other elements into another crystal's structure, and relaxing or resizing it with learned potentials"}, "values": {"electron_mass_mₑ": 2.8, "electron_masses_by_direction_mₑ": {"at 19° from a": 1.2, "at 11° from [11−1]": 6.4, "at 17° from [111]": 12}, "electron_mass_within_layers_mₑ": 2.2, "electron_density_of_states_mass_mₑ": 5.5, "effective_density_of_conduction_states_at_300_K_per_cm3": 3.3e+20, "conduction_bottom_at": "near k = (−0.04, 0.01, 0.24)", "distance_to_the_next_conduction_band_eV": 0.49, "hole_mass_mₑ": 7.1, "hole_masses_by_direction_mₑ": {"at 3° from c": 3.2, "at 8° from the normal to the ac plane": 12, "at 21° from a": 33}, "hole_mass_within_layers_mₑ": 12, "hole_density_of_states_mass_mₑ": 10, "effective_density_of_valence_states_at_300_K_per_cm3": 7.9e+20, "valence_top_at": "near k = (0.25, 0.16, −0.5)", "distance_to_the_next_valence_band_eV": 0.71}, "ground_state": {"method": "r²SCAN+rVV10", "program": "our DFT code", "energy_above_hull_meV_per_atom": 14, "magnetic_order": "none"}, "repeats": [{"of": "a calculation of effective masses", "report": ["Carrier masses, on the structure that our DFT code relaxed, by BoltzTraP2 on VASP's bands in r²SCAN+rVV10 without spin–orbit coupling, whose gap is 1.77 eV. They are averaged over the carriers in all of a band edge's valleys at 300 K, with one relaxation time. Below, k is in the reciprocal axes of the conventional cell.", "Electrons, whose edge lies at a point near k = (−0.04, 0.01, 0.24): 1.18 mₑ at 19° from a, 6.37 at 11° from [11−1] and 12.0 at 17° from [111], with a harmonic mean of 2.76. Within the layers the mass runs from 1.28 mₑ at 7° from a to 7.63 at 20° from [110], with a harmonic mean of 2.19. Their density-of-states mass, with all bands and valleys, is 5.56 mₑ. At the edge's own wavevector, the next band lies 0.69 eV higher. Among the states within 0.1 eV of the edge, that vertical distance falls to about 0.49 eV.", "Holes, whose edge lies at a point near k = (0.25, 0.14, −0.5): 3.24 mₑ at 3° from c, 11.8 at 8° from the normal to the ac plane and 33.2 at 21° from a, with a harmonic mean of 7.08. Within the layers the mass runs from 9.09 mₑ at 4° from [110] to 18.3 at 10° from [1−10], with a harmonic mean of 12.1. Their density-of-states mass, with all bands and valleys, is 10.0 mₑ. At the edge's own wavevector, the next band lies 1.15 eV lower. Among the states within 0.1 eV of the edge, that vertical distance falls to about 0.71 eV.", "Each run chooses its own uniform k-mesh, which here has 336 points, so part of any difference from another run may be the mesh's."], "run_times": {"this_calculation": ["BoltzTraP2, band interpolation and Boltzmann transport (10 atoms, 2 bands, 690 irreducible k-points): 15 s on 4 vCPUs (AMD EPYC)."]}}], "run_times": {"this_property": ["Our DFT code, r²SCAN+rVV10 single point with band energies, 5 runs (10 atoms, 60 k-points): from 9 s (bands at 170 k-points) to 11 s (bands at 320 k-points) on 16 vCPUs (AMD EPYC), summing to 51 s.", "Our DFT code, r²SCAN+rVV10 single point with band energies (10 atoms, 60 k-points, bands at 2 k-points): 8 s on 4 vCPUs (AMD EPYC).", "BoltzTraP2, band interpolation and Boltzmann transport (10 atoms, 2 bands, 687 irreducible k-points): 12 s on 4 vCPUs (AMD EPYC).", "Together these used 15 vCPU-minutes."]}}